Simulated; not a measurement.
{"formula": "SrB2O4", "space_group": "P2_1/c", "property": "orbital make-up of the electronic states", "method": {"name": "r²SCAN, with Löwdin's projections of the states", "program": "our DFT code", "known_error": "In our tests on 61 crystals, our DFT code and VASP agreed within 0.05 eV on a centre and 1 point on a share nine times in ten, but another choice of orbitals often changes a share by 10 to 60% of itself, and typically moves a centre by 0.1 eV, or by 0.3 for an early metal's d and 0.7 for a metal's p."}, "notes": ["Our DFT code projects the states on free atoms' orbitals, made orthogonal by Löwdin's method, and our own script averages over energy, so counts and shares are approximate.", "A shell's centre is the mean energy of the middle 80% of its filled states, over all its element's atoms, and its marks are the means around their 10% and 90% points. Its count includes its share of the bonds, so a formally empty shell has one too.", "What a shell has below the lowest energy that is counted, as in the 2s bands of N, O and F, is left out, so its count can be short.", "Energies are from the valence-band top, and states are counted down to −12 eV. A shell may have gaps between its marks, so its centre is a mean and needn't be a level. Weight in a distant band can pull a mark far out, and the centre too.", "The shares of the highest filled and the lowest empty state are means over any states that are degenerate with them. Those within 0.3 eV can differ, since a flatter band nearby can outweigh that state.", "The rest of the states lies in shells that aren't named, such as most elements' outer s, or in no orbital, as between the atoms. At the lowest empty state it is so large that the named shells are a poor description. Most metals' empty p shells aren't projected on, so their neighbours' counts and shares take in part of that weight.", "The empty d shell of Sr is projected on for the shares, and not for the counts.", "The d shell of Sr is wide enough to take in part of the neighbours' states, so its weight in the filled states can be too high.", "The remaining notes are on the crystal's structure and ground state.", "The gap in r²SCAN is typically 20 to 30% too narrow, by our tests."], "values": {"filled_shells": {"B 2p": {"electrons_per_atom": 1.0, "centre_eV": -5.1, "lower_mark_eV": -7.0, "upper_mark_eV": -2.5}, "O 2p": {"electrons_per_atom": 5.0, "centre_eV": -2.8, "lower_mark_eV": -6.7, "upper_mark_eV": -0.5}}, "shares_within_0.3_eV_of_the_valence_band_top_percent": {"O 2p": 96, "Sr 4d": 2, "the rest": 2}, "shares_within_0.3_eV_of_the_conduction_band_bottom_percent": {"Sr 4d": 69, "O 2p": 4, "B 2p": 3, "the rest": 23}, "shares_of_the_highest_filled_state_percent": {"O 2p": 97, "Sr 4d": 1, "the rest": 2}, "shares_of_the_lowest_empty_state_percent": {"Sr 4d": 22, "O 2p": 3, "B 2p": 1, "the rest": 74}}, "structure": {"cell": {"a": 5.369, "b": 11.353, "c": 4.893, "beta": 108.97}, "sites": [["Sr", "4e", 0.1872, 0.1037, 0.3277], ["B", "4e", 0.2711, 0.7289, 0.8001], ["B", "4e", 0.4623, 0.5846, 0.5508], ["O", "4e", 0.1106, 0.7377, 0.9951], ["O", "4e", 0.2908, 0.0108, 0.8607], ["O", "4e", 0.3668, 0.6084, 0.7917], ["O", "4e", 0.4983, 0.69, 0.4071]], "relaxed_in": "r²SCAN", "starting_structure": "a guess, made by putting other elements into another crystal's structure, and relaxing or resizing it with learned potentials"}, "ground_state": {"method": "r²SCAN", "program": "our DFT code", "energy_above_hull_meV_per_atom": 0, "magnetic_order": "none"}, "run_times": {"this_property": ["Our DFT code, r²SCAN single point with density of states, 2 runs (28 atoms, 90 k-points, 660-point k-mesh for the density of states): 43 to 45 s each on 16 vCPUs (AMD EPYC).", "Of these, the runs added for the analysis of the shells (methods run: r²SCAN) used 11 vCPU-minutes.", "Of these, the runs added for the analysis of the band edges (methods run: r²SCAN) used 12 vCPU-minutes.", "A calculation may also rest on runs that weren't added for it."]}}